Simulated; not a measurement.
{"title": "Ordered monolayers of R–COOH (R = dodecyl) on bare Ru(0001)", "method": "Plane-wave PAW DFT in VASP 6.6.1, at 0 K with no vibrations. rev-vdW-DF2 relaxed the structures, and r²SCAN+rVV10, optB88-vdW and BEEF-vdW are single points on those. The three vdW-DFs use VASP's recommended PAW datasets at 500 eV, and r²SCAN+rVV10 harder ones at 600 eV. The single points have real-space projectors, a dipole correction and on a metal a finer mesh of k-points than the relaxations. Smearing is Gaussian, of 0.15 eV on a metal and otherwise 0.03, and energies are extrapolated to none. At each density, rigid molecules with extended chains were packed from random starts, the learned potential PET-MAD-S with D3 relaxed and varied the best of those, and DFT relaxed the lowest few. The free molecule is the lowest of up to four conformers, with its chain extended.", "known_errors": "This kind of calculation missed our marks against measured monolayers, each of which was compared at its measured density, or else at the one with the lowest energy per molecule. For 33 layers the change of work function was off by 0.5 to 0.6 eV (69 to 87%, by the functional), mostly too negative, which is about as poor as guessing one value. Only 8 of those were measured from a clean face, and there rev-vdW-DF2 was off by 0.4 eV (56%). The tilts of 22 were off by 23° (109%), mostly too large. The thicknesses of 13 were off by 18%, and the densities of 18 by 19%, both mostly too small. The energies are unchecked. A second, harder search of 55 random layers found a packing over 0.1 eV lower for 3 of them, by up to 0.3 eV (16%). It moved their changes of work function, which depend strongly on the packing, by about 0.14 eV (12%) on average, and by up to 1.6 eV. Finer k-points moved 16 layers' energies by at most 0.02 eV (0.3% on average). The layer is a perfect crystal with at most three molecules in its cell, on a flat face. So small a cell can space the heads unevenly, which overstates a layer's crowding. A real layer has disordered chains, domains and pinholes, and may rebuild the face, as thiolates do on Cu, Ag and Au by binding adatoms. The search started from the stated form of the head, with acidic protons free to move, so another form may be lower. No barrier to forming the layer, or to its falling apart, was calculated. The energies leave out the entropy that a gas loses on binding, and any solvent, so they don't by themselves say which density forms. ", "face": {"name": "bare Ru(0001)", "made": "The slab was cut from the bulk crystal, with 4 atomic layers. The lowest 2 are held at the bulk's places. It keeps the lattice constants of r²SCAN+rVV10, and was relaxed again in each layer's own cell."}, "molecule": {"formula": "C₁₃H₂₆O₂", "smiles": "OC(=O)CCCCCCCCCCCC", "R": "dodecyl"}, "equation": "R–COOH → RCOO* + ½ H₂", "notation": "* marks what is on the face, and a negative energy is downhill from the clean face and the gas. A tilt is from the face's normal, and the thickness runs from the clean face's highest atom to each molecule's highest, both other than H, and is averaged over the cell's molecules. The change of work function is that of the vacuum level over the face, against that under the slab.", "layers": [{"molecules_per_nm²": 5.29, "area_per_molecule_Å²": 18.9, "molecules_in_the_cell": 1, "k_points": "10×10", "energy_of_the_equation_per_molecule_eV": {"rev-vdW-DF2": -2.2, "r²SCAN+rVV10": -2.35, "optB88-vdW": -2.68, "BEEF-vdW": -1.86}, "energy_per_area_in_rev-vdW-DF2_eV_per_nm²": -11.6, "change_of_work_function_eV": {"rev-vdW-DF2": -1.91, "r²SCAN+rVV10": -1.91, "optB88-vdW": -1.84, "BEEF-vdW": -1.69}, "work_function_of_the_clean_slab_eV": {"rev-vdW-DF2": 5.35, "r²SCAN+rVV10": 5.16, "optB88-vdW": 5.31, "BEEF-vdW": 5.23}, "tilt_of_each_tail_degrees": [4], "thickness_Å": 18.0, "gauche_bonds_within_the_cell's_tails": 0, "each_molecule's_bonds_to_the_face_Å": ["O–Ru 2.10, O–Ru 2.10"], "packings_relaxed_with_the_potential": 55, "DFT's_other_packings_above_it_eV_per_molecule": [0.0, 0.25]}, {"molecules_per_nm²": 4.54, "area_per_molecule_Å²": 22.0, "molecules_in_the_cell": 2, "k_points": "5×9", "energy_of_the_equation_per_molecule_eV": {"rev-vdW-DF2": -2.33, "r²SCAN+rVV10": -2.52, "optB88-vdW": -2.82, "BEEF-vdW": -1.78}, "energy_per_area_in_rev-vdW-DF2_eV_per_nm²": -10.6, "change_of_work_function_eV": {"rev-vdW-DF2": -1.52, "r²SCAN+rVV10": -1.5, "optB88-vdW": -1.47, "BEEF-vdW": -1.32}, "work_function_of_the_clean_slab_eV": {"rev-vdW-DF2": 5.34, "r²SCAN+rVV10": 5.16, "optB88-vdW": 5.32, "BEEF-vdW": 5.23}, "tilt_of_each_tail_degrees": [38, 39], "thickness_Å": 14.9, "gauche_bonds_within_the_cell's_tails": 0, "each_molecule's_bonds_to_the_face_Å": ["O–Ru 2.10, O–Ru 2.10", "O–Ru 2.08, O–Ru 2.10"], "packings_relaxed_with_the_potential": 80, "DFT's_other_packings_above_it_eV_per_molecule": [0.15, 0.16]}, {"molecules_per_nm²": 3.97, "area_per_molecule_Å²": 25.2, "molecules_in_the_cell": 1, "k_points": "8×9", "energy_of_the_equation_per_molecule_eV": {"rev-vdW-DF2": -2.23, "r²SCAN+rVV10": -2.39, "optB88-vdW": -2.72, "BEEF-vdW": -1.81}, "energy_per_area_in_rev-vdW-DF2_eV_per_nm²": -8.9, "change_of_work_function_eV": {"rev-vdW-DF2": -1.7, "r²SCAN+rVV10": -1.73, "optB88-vdW": -1.65, "BEEF-vdW": -1.53}, "work_function_of_the_clean_slab_eV": {"rev-vdW-DF2": 5.34, "r²SCAN+rVV10": 5.17, "optB88-vdW": 5.32, "BEEF-vdW": 5.23}, "tilt_of_each_tail_degrees": [46], "thickness_Å": 13.5, "gauche_bonds_within_the_cell's_tails": 0, "each_molecule's_bonds_to_the_face_Å": ["O–Ru 2.09, O–Ru 2.11"], "packings_relaxed_with_the_potential": 75, "DFT's_other_packings_above_it_eV_per_molecule": [0.01, 0.03]}], "between_the_densities": {"molecules_per_nm²_with_the_lowest_energy_per_molecule": {"rev-vdW-DF2": 4.54, "r²SCAN+rVV10": 4.54, "optB88-vdW": 4.54, "BEEF-vdW": 5.29}, "one_density_is_within_0.05_eV_of_the_lowest_in_every_method": false, "energy_of_each_added_molecule_eV": {"from 3.97 to 4.54 per nm²": {"rev-vdW-DF2": -3.0, "r²SCAN+rVV10": -3.5, "optB88-vdW": -3.5, "BEEF-vdW": -1.6}, "from 4.54 to 5.29 per nm²": {"rev-vdW-DF2": -1.4, "r²SCAN+rVV10": -1.3, "optB88-vdW": -1.8, "BEEF-vdW": -2.3}}, "note": "An added molecule's energy is a small difference between two layers, which magnifies their errors several times."}, "structure_of_one_layer": {"molecules_per_nm²": 4.54, "cell_Å": [[-9.44, 2.336, 0.0], [0.0, -4.671, 0.0], [0.0, 0.0, 42.0]], "atoms_Å": ["Ru -6.74 -0.78 1.00 held", "Ru -5.39 -1.56 3.13 held", "Ru -6.74 -0.79 5.25", "Ru -5.44 -1.57 7.30", "Ru -8.09 1.56 1.00 held", "Ru -6.74 0.78 3.13 held", "Ru -8.09 1.55 5.27", "Ru -6.74 0.77 7.31", "Ru -4.05 -0.78 1.00 held", "Ru -2.70 -1.56 3.13 held", "Ru -4.04 -0.78 5.27", "Ru -2.72 -1.54 7.35", "Ru -5.39 -3.11 1.00 held", "Ru -4.05 0.78 3.13 held", "Ru -5.39 -3.12 5.27", "Ru -4.07 0.77 7.35", "Ru -1.35 -0.78 1.00 held", "Ru 0.00 -1.56 3.13 held", "Ru -1.34 -0.78 5.29", "Ru 0.03 -1.57 7.36", "Ru -2.70 -3.11 1.00 held", "Ru -1.35 -3.89 3.13 held", "Ru -2.70 -3.12 5.29", "Ru -1.31 -3.88 7.35", "Ru 0.00 -3.11 1.00 held", "Ru -8.09 -1.56 3.13 held", "Ru -0.00 -3.11 5.27", "Ru -8.04 -1.57 7.30", "O 0.15 -1.87 9.44", "C -0.26 -2.96 9.98", "O -1.06 -3.79 9.43", "C 0.40 -3.35 11.28", "C -0.43 -4.18 12.26", "C -1.45 -3.35 13.03", "C -2.07 -4.09 14.22", "C -2.98 -3.21 15.07", "C -3.62 -3.95 16.24", "C -4.50 -3.06 17.12", "C -5.18 -3.82 18.26", "C -6.06 -2.93 19.14", "C -6.72 -3.69 20.29", "C -7.64 -2.81 21.15", "C -8.31 -3.58 22.29", "H 1.28 -3.93 10.95", "H 0.79 -2.43 11.76", "H -0.92 -5.00 11.71", "H 0.26 -4.65 12.98", "H -2.24 -3.00 12.34", "H -0.95 -2.43 13.41", "H -1.26 -4.49 14.85", "H -2.64 -4.96 13.86", "H -2.39 -2.35 15.46", "H -3.77 -2.77 14.44", "H -2.82 -4.40 16.87", "H -4.22 -4.79 15.86", "H -5.27 -2.58 16.49", "H -3.89 -2.24 17.54", "H -5.79 -4.64 17.85", "H -4.40 -4.30 18.89", "H -6.85 -2.47 18.51", "H -5.46 -2.09 19.54", "H -7.30 -4.54 19.89", "H -5.94 -4.13 20.94", "H -7.05 -1.97 21.56", "H -8.41 -2.36 20.50", "H -8.98 -2.93 22.87", "H -7.56 -4.00 22.98", "H -8.91 -4.42 21.90", "O -2.96 -1.42 9.42", "C -3.71 -0.56 9.99", "O -4.16 0.51 9.44", "C -4.19 -0.92 11.37", "C -5.15 0.05 12.06", "C -5.84 -0.62 13.25", "C -6.75 0.31 14.06", "C -7.47 -0.43 15.18", "C -8.38 0.45 16.04", "C -9.07 -0.32 17.17", "C -9.96 0.54 18.05", "C -10.63 -0.25 19.18", "C -11.51 0.59 20.10", "C -12.17 -0.22 21.22", "C -13.05 0.62 22.13", "H -4.69 -1.90 11.23", "H -3.31 -1.14 12.00", "H -4.59 0.94 12.40", "H -5.90 0.41 11.33", "H -5.08 -1.05 13.92", "H -6.44 -1.47 12.88", "H -7.49 0.79 13.39", "H -6.14 1.13 14.49", "H -8.07 -1.25 14.75", "H -6.73 -0.92 15.84", "H -9.15 0.92 15.39", "H -7.79 1.29 16.47", "H -8.29 -0.80 17.79", "H -9.66 -1.14 16.73", "H -9.37 1.37 18.48", "H -10.75 1.02 17.43", "H -9.84 -0.74 19.79", "H -11.22 -1.07 18.75", "H -10.91 1.41 20.54", "H -12.30 1.08 19.49", "H -12.76 -1.04 20.77", "H -11.38 -0.71 21.81", "H -13.52 0.01 22.92", "H -13.86 1.11 21.56", "H -12.47 1.42 22.62"]}, "run_times": ["rev-vdW-DF2 relaxation of a molecule in VASP, with the learned potential PET-MAD-S choosing the steps, 2 runs (41 atoms): 335 to 336 s each on 32 vCPUs (AMD EPYC).", "single points of a molecule in VASP, in rev-vdW-DF2, optB88-vdW, BEEF-vdW (41 atoms): 373 s on 32 vCPUs (AMD EPYC).", "single points of a molecule in VASP, in r²SCAN+rVV10 (41 atoms): 443 s on 32 vCPUs (AMD EPYC).", "rev-vdW-DF2 relaxation of a molecule in VASP, with the learned potential PET-MAD-S choosing the steps (2 atoms): 160 s on 8 vCPUs (AMD EPYC).", "single points of a molecule in VASP, in rev-vdW-DF2, optB88-vdW, BEEF-vdW (2 atoms): 206 s on 8 vCPUs (AMD EPYC).", "single points of a molecule in VASP, in r²SCAN+rVV10 (2 atoms): 183 s on 8 vCPUs (AMD EPYC).", "search over packings with the learned potential PET-MAD-S and D3, 2 runs (52 to 56 atoms): 298 to 310 s each on 16 vCPUs (AMD EPYC).", "rev-vdW-DF2 relaxation in VASP, with the learned potential PET-MAD-S choosing the steps, 9 runs (52 to 108 atoms): 2,879 to 36,038 s each on 32 vCPUs (AMD EPYC, Intel Xeon).", "rev-vdW-DF2 relaxation in VASP, with the learned potential PET-MAD-S choosing the steps, 8 runs (12 to 28 atoms): 576 to 3,980 s each on 16 vCPUs (AMD EPYC).", "single points in VASP, in rev-vdW-DF2, optB88-vdW, BEEF-vdW, 5 runs (52 to 108 atoms): 1,760 to 7,153 s each on 32 vCPUs (AMD EPYC, Intel Xeon).", "single points in VASP, in r²SCAN+rVV10, 6 runs (12 to 108 atoms): 1,396 to 9,782 s each on 32 vCPUs (AMD EPYC, Intel Xeon).", "single points in VASP, in rev-vdW-DF2, with spin, 3 runs (52 to 108 atoms): 699 to 1,215 s each on 32 vCPUs (AMD EPYC, Intel Xeon).", "single points in VASP, in rev-vdW-DF2, optB88-vdW, BEEF-vdW, 5 runs (12 to 28 atoms): 1,939 to 7,109 s each on 16 vCPUs (AMD EPYC).", "search over packings with the learned potential PET-MAD-S and D3 (108 atoms): 609 s on 32 vCPUs (AMD EPYC)."]}